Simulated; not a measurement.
{"formula": "Ba9As4S15", "space_group": "R3m", "property": "orbital make-up of the electronic states", "method": {"name": "r²SCAN+rVV10, with Löwdin's projections of the states", "program": "our DFT code", "known_error": "In our tests on 61 crystals, our DFT code and VASP agreed within 0.05 eV on a centre and 1 point on a share nine times in ten, but another choice of orbitals often changes a share by 10 to 60% of itself, and typically moves a centre by 0.1 eV, or by 0.3 for an early metal's d and 0.7 for a metal's p."}, "notes": ["Our DFT code projects the states on free atoms' orbitals, made orthogonal by Löwdin's method, and our own script averages over energy, so counts and shares are approximate.", "A shell's centre is the mean energy of the middle 80% of its filled states, over all its element's atoms, and its marks are the means around their 10% and 90% points. Its count includes its share of the bonds, so a formally empty shell has one too.", "Energies are from the valence-band top, and states are counted down to −17 eV. A shell may have gaps between its marks, so its centre is a mean and needn't be a level. Weight in a distant band can pull a mark far out, and the centre too.", "The shares of the highest filled and the lowest empty state are means over any states that are degenerate with them. Those within 0.3 eV can differ, since a flatter band nearby can outweigh that state.", "The rest of the states lies in shells that aren't named, such as most elements' outer s, or in no orbital, as between the atoms. Most metals' empty p shells aren't projected on, so their neighbours' counts and shares take in part of that weight.", "The empty d shell of Ba is projected on for the shares, and not for the counts.", "The d shell of Ba is wide enough to take in part of the neighbours' states, so its weight in the filled states can be too high.", "These states are calculated without spin–orbit coupling, which would split Ba 5p.", "The remaining notes are on the crystal's structure and ground state.", "The gap in r²SCAN+rVV10 is typically 20 to 30% too narrow, by our tests."], "values": {"filled_shells": {"Ba 5p": {"electrons_per_atom": 6.0, "centre_eV": -11.99, "lower_mark_eV": -12.7, "upper_mark_eV": -11.1}, "As 4s": {"electrons_per_atom": 1.8, "centre_eV": -10.32, "lower_mark_eV": -14.4, "upper_mark_eV": -2.7}, "As 4p": {"electrons_per_atom": 2.8, "centre_eV": null, "lower_mark_eV": null, "upper_mark_eV": -1.1}, "S 3p": {"electrons_per_atom": 5.1, "centre_eV": -1.69, "lower_mark_eV": -4.4, "upper_mark_eV": -0.4}}, "shares_within_0.3_eV_of_the_valence_band_top_percent": {"S 3p": 78, "As 4p": 8, "As 4s": 6, "Ba 5d": 5, "the rest": 4}, "shares_within_0.3_eV_of_the_conduction_band_bottom_percent": {"Ba 5d": 33, "As 4p": 25, "S 3p": 22, "As 4s": 8, "the rest": 11}, "shares_of_the_highest_filled_state_percent": {"S 3p": 74, "As 4p": 13, "As 4s": 7, "Ba 5d": 3, "the rest": 3}, "shares_of_the_lowest_empty_state_percent": {"Ba 5d": 34, "As 4p": 24, "S 3p": 22, "As 4s": 10, "the rest": 11}}, "structure": {"cell": {"a": 18.837, "c": 8.073}, "sites": [["Ba", "9b", 0.0854, 0.9146, 0], ["Ba", "18c", 0.1063, 0.4251, 0.1574], ["As", "3a", 0, 0, 0.5994], ["As", "9b", 0.1937, 0.8063, 0.7281], ["S", "9b", 0.1468, 0.8532, 0.2972], ["S", "9b", 0.2514, 0.7486, 0.8905], ["S", "9b", 0.2711, 0.7289, 0.3926], ["S", "18c", 0.02, 0.4188, 0.5018]], "relaxed_in": "r²SCAN+rVV10", "starting_structure": "a guess, made by putting other elements into another crystal's structure, and relaxing or resizing it with learned potentials"}, "ground_state": {"method": "r²SCAN+rVV10", "program": "our DFT code", "energy_above_hull_meV_per_atom": 7, "magnetic_order": "none"}, "notes_on_the_results": {"notes": ["Part of As 4p lies far down, among the s bands, which pull its lower mark down to −12.1 eV, and can pull its centre too, which comes out at −4.33 eV, so neither is given as a value.", "The highest energy at which Ba 5p holds most of the states is −11.00 eV, and the next band begins 0.45 eV above that."]}, "run_times": {"this_property": ["Our DFT code, r²SCAN+rVV10 single point with density of states, 2 runs (28 atoms, 4×4×4 k-mesh, 8×8×8 k-mesh for the density of states): 2.8 to 3.0 min each on 16 vCPUs (AMD EPYC).", "Of these, the runs added for the analysis of the shells (methods run: r²SCAN+rVV10) used 44 vCPU-minutes.", "Of these, the runs added for the analysis of the band edges (methods run: r²SCAN+rVV10) used 49 vCPU-minutes.", "A calculation may also rest on runs that weren't added for it."]}}